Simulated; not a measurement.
{"series": "Thermal ALD from Ru(dmpd)2 and O2 and then H2", "what_changes": "the film or its face", "about": "These values are gathered from the members' own records, and the series may have further members that aren't given here. A pair of members is compared in the methods that have both. The methods disagree on it if two put it in opposite orders, each by more than any stated margin, and it's otherwise too close to tell if one is within that margin. Signs are counted likewise. A percentage is null where the mean size is within the margin. Agreement between methods doesn't show that they're right.", "quantities": [{"quantity": "the lowest temperature at which the film grows, limited or not, in K", "methods_and_checks": ["Our own mean-field simulations of thermal ALD on one face of the film, every 25 °C from 50 to 650 °C, with rate constants from plane-wave DFT: rev-vdW-DF2's structures and vibrations, and each functional's single points. Doses are 10 Pa of the precursor for 2 s and 100 Pa of each co-reactant for 10 s. optB88-vdW is close kin to rev-vdW-DF2, and RPBE has no dispersion, which can give a molecule a false barrier to landing. The model has only the film's own surface and buries free carbon only where a quantity says so, so it can miss the decomposition that ends a real window. It assumes that by-products never return, so that an uphill cycle can run, that a dose of Si or B limits itself, and that just one layer of a compound film can react in a cycle, and mixes freely. It also assumes that H and a co-reactant's own species don't crowd the precursor's, though in DFT's layers they do. Many windows rest on that, so a note gives rev-vdW-DF2's value with shared crowding where it differs. Each cycle has its own list of steps, whose choice can change a carbon-bearing precursor's growth hundreds of times, and decide whether there is any. A full layer can jam, since a step's products need their whole size in it, which can give a false lack of growth. Growth can be very sensitive to those sizes: making one residue 7% smaller cut one cycle's a hundredfold, and giving fragments that differ only in H their own sizes, in place of one, moved some onsets by over 200 K, in several functionals alike. Growth counts as the film's where it's near its composition, the precursor doesn't go on depositing with its residues, and no one foreign solid stays favoured, with over one atom a nm² of its foreign elements on the face, through all the doses (in unlimited growth, the precursor's) of the last cycle, or of most of the last ones where they swing. One usually is after some dose, so a real film may be impure. Growth doesn't count as self-limited where a longer dose of the precursor, or of a co-reactant with Al or Zn, was found to raise the deposit steeply, to several layers. All four functionals put every checked deposition from a halide, a carbonyl or RuO4 too far uphill, by about half of its enthalpy's mean size, so a lack of growth, or etching, may be false even where they agree. This model missed our pass mark against published processes (70% of each outcome right, and temperatures within 50 K, better than guessing their median and 75% in order). So did an earlier version, whose cases guided its changes. It ran at its own doses, on flat faces, and is fitted to no case, but wasn't built blind to any. Growth counted, self-limited or not, at any temperature that the paper tried, unless one foreign solid stayed favoured. The figures are rev-vdW-DF2's. Its new cases are too few for a pass. Of 6 processes that grew the metal, it grew it in 3, but all of those are just old cases with one more dose. In 6 that grew an oxide or a nitride, it grew no metal, but nothing else either. For 7 precursors, its temperatures of decomposition were a mean 219 K from the published ones (42% of the absolute temperature; +162 K with its sign), or 120 K (23%; +40 K) if their carbon can become graphite, against 85 K for guessing their median. Many of the published ones are only upper bounds, and one is disputed. On the old cases, which are no test of the changes, it grew the metal in 19 of the 24 that did (RPBE in 4, and rev-vdW-DF2 in 2 if every adsorbate crowds every other), and wrongly in 3 of the 11 that didn't. It was off by 78 K (16%; +58 K) in 18 lowest reported temperatures of growth, against 47 K for guessing, and by 267 K (50%; +255 K) in 8 of decomposition, or 126 K (24%; +37 K) with graphite, against 86 K. Temperatures outside 50 to 650 °C count as those ends, and without graphite 9 of the 15 precursors didn't decompose below 650 °C. Most of the processes that grew the metal burn the ligands of Ru, Rh or Ir, and none confirms the model's growth from a chloride, or of a silicide or an aluminide. The model also missed our pass mark on published processes for Co, Cu, Ni, Pt, W and four nitrides, with no silicide or aluminide among them. They were listed beforehand, but the model was then changed after runs on closely related cycles, and a few weren't calculated. In rev-vdW-DF2 it grew the metal in 13 of 15 that did (7 if every adsorbate crowds every other, and 4 in RPBE), though two of those were only a Cu precursor's own decomposition. The count stayed at 13 until more of nitrogen's steps were added, which made it 14, but that came after these results had been seen, so the gain is no test. It grew the metal in just 2 of 12 more that had been set aside as poorer tests. It grew a conducting nitride in 2 of 10 that did, and only from 450 °C. Of 28 that gave an oxide, another nitride or nothing, it wrongly grew the conductor in 11 (4 with that crowding), and nothing in 14. With O₂ or O₃ as the only co-reactant, all 12 processes of Co, Cu, Ni and W really gave oxides, but it gave the metal in 7. It was off by a mean 122 K (23% of the absolute temperature; +89 K with its sign) in 11 lowest reported temperatures of growth, most of all on the nitrides, against 79 K for guessing their median. In 11 temperatures of decomposition, many only bounds and none on Cu or Ni, it was off by 264 K (51%; +264 K), or 135 K (26%; +84 K) with graphite, against 66 K. Those figures count as 650 °C the 2 that didn't grow below that, and the 7 that didn't decompose (1 with graphite)."], "members": [{"member": "Ru(0001)", "note": "None up to 923 K in RPBE. With shared crowding, 748 K. At 325 °C rev-vdW-DF2 favours solid C after Ru(dmpd)2, by 1.11 eV an atom; and RuO2 after O2, by 0.66 eV an atom. The model keeps such atoms on top, for another dose to remove, so a real film may be less pure, or that solid. The precursor's carbon has no sink in the model's main runs, so any that stays shuts the face, and limits the growth by assumption. A lack of deposition by the precursor alone, or a window's upper end, is therefore no sign that it's stable. In the other limit, if its carbon can also become graphite with no barrier, which may be too easy, the precursor alone first goes on depositing at 200 °C in rev-vdW-DF2. Only bare C atoms and chains become graphite, so any other fragments can jam the face, and delay that by over 100 K. RuO2 leaves as fast as its vapour pressure in the model allows at 500 °C in RPBE. That rate is an upper bound, and the pressure can be several powers of ten off, so any etching, onset or end of growth there is unsure. Up to 400 °C the film is etched as RuO4 in only some functionals (350 to 400 °C in RPBE), so that may be their error.", "rev-vdW-DF2": 498.0, "r²SCAN+rVV10": 523.0, "optB88-vdW": 498.0}, {"member": "Ru(10-11)", "note": "None up to 923 K in RPBE. With shared crowding, 523 K. At 250 °C rev-vdW-DF2 favours solid C after Ru(dmpd)2, by 0.66 eV an atom; and RuO2 after O2, by 0.72 eV an atom. The model keeps such atoms on top, for another dose to remove, so a real film may be less pure, or that solid. The precursor's carbon has no sink in the model's main runs, so any that stays shuts the face, and limits the growth by assumption. A lack of deposition by the precursor alone, or a window's upper end, is therefore no sign that it's stable. In the other limit, if its carbon can also become graphite with no barrier, which may be too easy, the precursor alone first goes on depositing at 125 °C in rev-vdW-DF2. Only bare C atoms and chains become graphite, so any other fragments can jam the face, and delay that by over 100 K. RuO3 leaves as fast as its vapour pressure in the model allows at 625 to 650 °C in r²SCAN+rVV10. That rate is an upper bound, and the pressure can be several powers of ten off, so any etching, onset or end of growth there is unsure. At 75 °C in rev-vdW-DF2; 100 °C in r²SCAN+rVV10; 100 °C in optB88-vdW the cycles don't settle, but swing, and their mean is given. Such swings need the model's uniform layer, and may not be real. Up to 400 °C the film is etched as RuO4 in only some functionals (325 to 400 °C in RPBE), so that may be their error. Near or below the simulated amounts of O*, DFT's layers rebuild the face or react, so their saturation is unsure, and a real face may go on reacting.", "rev-vdW-DF2": 348.0, "r²SCAN+rVV10": 373.0, "optB88-vdW": 348.0}, {"member": "Ru(10-15)", "note": "Perhaps lower in r²SCAN+rVV10 and optB88-vdW. With shared crowding, 473 K. At 250 °C rev-vdW-DF2 favours solid C after Ru(dmpd)2, by 0.74 eV an atom; and RuO2 after O2, by 0.72 eV an atom. The model keeps such atoms on top, for another dose to remove, so a real film may be less pure, or that solid. In the model all sites are alike, and each fragment and top has the best place that was found, so on this face every site can act as the step's edge, and the terraces have no paths of their own. As the precursor lands, a ligand already lets go of much of its hold on the metal, so its binding includes that, and its first barriers aren't those of the whole molecule. Whether a search finds such a form is partly chance, and can make similar precursors' binding differ by over 2 eV. The precursor's carbon has no sink in the model's main runs, so any that stays shuts the face, and limits the growth by assumption. A lack of deposition by the precursor alone, or a window's upper end, is therefore no sign that it's stable. In the other limit, if its carbon can also become graphite with no barrier, which may be too easy, the precursor alone first goes on depositing at 175 °C in rev-vdW-DF2. Only bare C atoms and chains become graphite, so any other fragments can jam the face, and delay that by over 100 K. RuO2 or RuO3 leaves as fast as its vapour pressure in the model allows at 550 to 650 °C in rev-vdW-DF2; 600 to 650 °C in r²SCAN+rVV10; 525 to 650 °C in optB88-vdW; 400 to 575 °C in RPBE. That rate is an upper bound, and the pressure can be several powers of ten off, so any etching, onset or end of growth there is unsure. Up to 400 °C the film is etched as RuO4 in only some functionals (250 to 400 °C in RPBE), so that may be their error.", "rev-vdW-DF2": 373.0, "r²SCAN+rVV10": 323.0, "optB88-vdW": 323.0, "RPBE": 398.0}], "agreement": {"margin": 25.0, "all methods but RPBE": {"on_each_member's_sign": {"agree": 3, "disagree": 0}, "on_each_pair's_order": {"agree": 2, "disagree": 0, "too_close_to_tell": 1}}, "all methods": {"on_each_member's_sign": {"agree": 3, "disagree": 0}, "on_each_pair's_order": {"agree": 2, "disagree": 0, "too_close_to_tell": 1}}, "r²SCAN+rVV10 against rev-vdW-DF2": {"on_each_member's_sign": {"agree": 3, "disagree": 0}, "on_each_pair's_order": {"agree": 2, "disagree": 0, "too_close_to_tell": 1}, "mean_difference": 0.0, "mean_absolute_difference_as_percent_of_the_mean_size": 8.2, "mean_absolute_difference_in_changes_between_members_as_percent_of_their_mean_size": 50.0}, "optB88-vdW against rev-vdW-DF2": {"on_each_member's_sign": {"agree": 3, "disagree": 0}, "on_each_pair's_order": {"agree": 2, "disagree": 0, "too_close_to_tell": 1}, "mean_difference": -16.7, "mean_absolute_difference_as_percent_of_the_mean_size": 4.1, "mean_absolute_difference_in_changes_between_members_as_percent_of_their_mean_size": 33.3}}}, {"quantity": "the lowest temperature at which one dose of the precursor by itself leaves a C atom a nm² in broken ligands, in K", "methods_and_checks": ["Our own mean-field simulations of thermal ALD on one face of the film, every 25 °C from 50 to 650 °C, with rate constants from plane-wave DFT: rev-vdW-DF2's structures and vibrations, and each functional's single points. Doses are 10 Pa of the precursor for 2 s and 100 Pa of each co-reactant for 10 s. optB88-vdW is close kin to rev-vdW-DF2, and RPBE has no dispersion, which can give a molecule a false barrier to landing. The model has only the film's own surface and buries free carbon only where a quantity says so, so it can miss the decomposition that ends a real window. It assumes that by-products never return, so that an uphill cycle can run, that a dose of Si or B limits itself, and that just one layer of a compound film can react in a cycle, and mixes freely. It also assumes that H and a co-reactant's own species don't crowd the precursor's, though in DFT's layers they do. Many windows rest on that, so a note gives rev-vdW-DF2's value with shared crowding where it differs. Each cycle has its own list of steps, whose choice can change a carbon-bearing precursor's growth hundreds of times, and decide whether there is any. A full layer can jam, since a step's products need their whole size in it, which can give a false lack of growth. Growth can be very sensitive to those sizes: making one residue 7% smaller cut one cycle's a hundredfold, and giving fragments that differ only in H their own sizes, in place of one, moved some onsets by over 200 K, in several functionals alike. Growth counts as the film's where it's near its composition, the precursor doesn't go on depositing with its residues, and no one foreign solid stays favoured, with over one atom a nm² of its foreign elements on the face, through all the doses (in unlimited growth, the precursor's) of the last cycle, or of most of the last ones where they swing. One usually is after some dose, so a real film may be impure. Growth doesn't count as self-limited where a longer dose of the precursor, or of a co-reactant with Al or Zn, was found to raise the deposit steeply, to several layers. All four functionals put every checked deposition from a halide, a carbonyl or RuO4 too far uphill, by about half of its enthalpy's mean size, so a lack of growth, or etching, may be false even where they agree. This model missed our pass mark against published processes (70% of each outcome right, and temperatures within 50 K, better than guessing their median and 75% in order). So did an earlier version, whose cases guided its changes. It ran at its own doses, on flat faces, and is fitted to no case, but wasn't built blind to any. Growth counted, self-limited or not, at any temperature that the paper tried, unless one foreign solid stayed favoured. The figures are rev-vdW-DF2's. Its new cases are too few for a pass. Of 6 processes that grew the metal, it grew it in 3, but all of those are just old cases with one more dose. In 6 that grew an oxide or a nitride, it grew no metal, but nothing else either. For 7 precursors, its temperatures of decomposition were a mean 219 K from the published ones (42% of the absolute temperature; +162 K with its sign), or 120 K (23%; +40 K) if their carbon can become graphite, against 85 K for guessing their median. Many of the published ones are only upper bounds, and one is disputed. On the old cases, which are no test of the changes, it grew the metal in 19 of the 24 that did (RPBE in 4, and rev-vdW-DF2 in 2 if every adsorbate crowds every other), and wrongly in 3 of the 11 that didn't. It was off by 78 K (16%; +58 K) in 18 lowest reported temperatures of growth, against 47 K for guessing, and by 267 K (50%; +255 K) in 8 of decomposition, or 126 K (24%; +37 K) with graphite, against 86 K. Temperatures outside 50 to 650 °C count as those ends, and without graphite 9 of the 15 precursors didn't decompose below 650 °C. Most of the processes that grew the metal burn the ligands of Ru, Rh or Ir, and none confirms the model's growth from a chloride, or of a silicide or an aluminide. The model also missed our pass mark on published processes for Co, Cu, Ni, Pt, W and four nitrides, with no silicide or aluminide among them. They were listed beforehand, but the model was then changed after runs on closely related cycles, and a few weren't calculated. In rev-vdW-DF2 it grew the metal in 13 of 15 that did (7 if every adsorbate crowds every other, and 4 in RPBE), though two of those were only a Cu precursor's own decomposition. The count stayed at 13 until more of nitrogen's steps were added, which made it 14, but that came after these results had been seen, so the gain is no test. It grew the metal in just 2 of 12 more that had been set aside as poorer tests. It grew a conducting nitride in 2 of 10 that did, and only from 450 °C. Of 28 that gave an oxide, another nitride or nothing, it wrongly grew the conductor in 11 (4 with that crowding), and nothing in 14. With O₂ or O₃ as the only co-reactant, all 12 processes of Co, Cu, Ni and W really gave oxides, but it gave the metal in 7. It was off by a mean 122 K (23% of the absolute temperature; +89 K with its sign) in 11 lowest reported temperatures of growth, most of all on the nitrides, against 79 K for guessing their median. In 11 temperatures of decomposition, many only bounds and none on Cu or Ni, it was off by 264 K (51%; +264 K), or 135 K (26%; +84 K) with graphite, against 66 K. Those figures count as 650 °C the 2 that didn't grow below that, and the 7 that didn't decompose (1 with graphite)."], "members": [{"member": "Ru(0001)", "note": "None up to 923 K in RPBE. Perhaps lower in rev-vdW-DF2, r²SCAN+rVV10 and optB88-vdW. The precursor's carbon has no sink in the model's main runs, so any that stays shuts the face, and limits the growth by assumption. A lack of deposition by the precursor alone, or a window's upper end, is therefore no sign that it's stable. In the other limit, if its carbon can also become graphite with no barrier, which may be too easy, the precursor alone first goes on depositing at 200 °C in rev-vdW-DF2. Only bare C atoms and chains become graphite, so any other fragments can jam the face, and delay that by over 100 K.", "rev-vdW-DF2": 323.0, "r²SCAN+rVV10": 323.0, "optB88-vdW": 323.0}, {"member": "Ru(10-11)", "note": "None up to 923 K in RPBE. Perhaps lower in rev-vdW-DF2, r²SCAN+rVV10 and optB88-vdW. The precursor's carbon has no sink in the model's main runs, so any that stays shuts the face, and limits the growth by assumption. A lack of deposition by the precursor alone, or a window's upper end, is therefore no sign that it's stable. In the other limit, if its carbon can also become graphite with no barrier, which may be too easy, the precursor alone first goes on depositing at 125 °C in rev-vdW-DF2. Only bare C atoms and chains become graphite, so any other fragments can jam the face, and delay that by over 100 K.", "rev-vdW-DF2": 323.0, "r²SCAN+rVV10": 323.0, "optB88-vdW": 323.0}, {"member": "Ru(10-15)", "note": "Perhaps lower in rev-vdW-DF2, r²SCAN+rVV10, optB88-vdW and RPBE. In the model all sites are alike, and each fragment and top has the best place that was found, so on this face every site can act as the step's edge, and the terraces have no paths of their own. As the precursor lands, a ligand already lets go of much of its hold on the metal, so its binding includes that, and its first barriers aren't those of the whole molecule. Whether a search finds such a form is partly chance, and can make similar precursors' binding differ by over 2 eV. The precursor's carbon has no sink in the model's main runs, so any that stays shuts the face, and limits the growth by assumption. A lack of deposition by the precursor alone, or a window's upper end, is therefore no sign that it's stable. In the other limit, if its carbon can also become graphite with no barrier, which may be too easy, the precursor alone first goes on depositing at 175 °C in rev-vdW-DF2. Only bare C atoms and chains become graphite, so any other fragments can jam the face, and delay that by over 100 K.", "rev-vdW-DF2": 323.0, "r²SCAN+rVV10": 323.0, "optB88-vdW": 323.0, "RPBE": 323.0}], "agreement": {"margin": 25.0, "all methods but RPBE": {"on_each_member's_sign": {"agree": 3, "disagree": 0}, "on_each_pair's_order": {"agree": 0, "disagree": 0, "too_close_to_tell": 3}}, "all methods": {"on_each_member's_sign": {"agree": 3, "disagree": 0}, "on_each_pair's_order": {"agree": 0, "disagree": 0, "too_close_to_tell": 3}}, "r²SCAN+rVV10 against rev-vdW-DF2": {"on_each_member's_sign": {"agree": 3, "disagree": 0}, "on_each_pair's_order": {"agree": 0, "disagree": 0, "too_close_to_tell": 3}, "mean_difference": 0.0, "mean_absolute_difference_as_percent_of_the_mean_size": 0.0, "mean_absolute_difference_in_changes_between_members_as_percent_of_their_mean_size": null}, "optB88-vdW against rev-vdW-DF2": {"on_each_member's_sign": {"agree": 3, "disagree": 0}, "on_each_pair's_order": {"agree": 0, "disagree": 0, "too_close_to_tell": 3}, "mean_difference": 0.0, "mean_absolute_difference_as_percent_of_the_mean_size": 0.0, "mean_absolute_difference_in_changes_between_members_as_percent_of_their_mean_size": null}}}, {"quantity": "the lowest temperature at which the precursor by itself goes on depositing if its carbon can also become graphite with no barrier, in K", "methods_and_checks": ["Our own mean-field simulations of thermal ALD on one face of the film, every 25 °C from 50 to 650 °C, with rate constants from plane-wave DFT: rev-vdW-DF2's structures and vibrations, and each functional's single points. Doses are 10 Pa of the precursor for 2 s and 100 Pa of each co-reactant for 10 s. optB88-vdW is close kin to rev-vdW-DF2, and RPBE has no dispersion, which can give a molecule a false barrier to landing. The model has only the film's own surface and buries free carbon only where a quantity says so, so it can miss the decomposition that ends a real window. It assumes that by-products never return, so that an uphill cycle can run, that a dose of Si or B limits itself, and that just one layer of a compound film can react in a cycle, and mixes freely. It also assumes that H and a co-reactant's own species don't crowd the precursor's, though in DFT's layers they do. Many windows rest on that, so a note gives rev-vdW-DF2's value with shared crowding where it differs. Each cycle has its own list of steps, whose choice can change a carbon-bearing precursor's growth hundreds of times, and decide whether there is any. A full layer can jam, since a step's products need their whole size in it, which can give a false lack of growth. Growth can be very sensitive to those sizes: making one residue 7% smaller cut one cycle's a hundredfold, and giving fragments that differ only in H their own sizes, in place of one, moved some onsets by over 200 K, in several functionals alike. Growth counts as the film's where it's near its composition, the precursor doesn't go on depositing with its residues, and no one foreign solid stays favoured, with over one atom a nm² of its foreign elements on the face, through all the doses (in unlimited growth, the precursor's) of the last cycle, or of most of the last ones where they swing. One usually is after some dose, so a real film may be impure. Growth doesn't count as self-limited where a longer dose of the precursor, or of a co-reactant with Al or Zn, was found to raise the deposit steeply, to several layers. All four functionals put every checked deposition from a halide, a carbonyl or RuO4 too far uphill, by about half of its enthalpy's mean size, so a lack of growth, or etching, may be false even where they agree. This model missed our pass mark against published processes (70% of each outcome right, and temperatures within 50 K, better than guessing their median and 75% in order). So did an earlier version, whose cases guided its changes. It ran at its own doses, on flat faces, and is fitted to no case, but wasn't built blind to any. Growth counted, self-limited or not, at any temperature that the paper tried, unless one foreign solid stayed favoured. The figures are rev-vdW-DF2's. Its new cases are too few for a pass. Of 6 processes that grew the metal, it grew it in 3, but all of those are just old cases with one more dose. In 6 that grew an oxide or a nitride, it grew no metal, but nothing else either. For 7 precursors, its temperatures of decomposition were a mean 219 K from the published ones (42% of the absolute temperature; +162 K with its sign), or 120 K (23%; +40 K) if their carbon can become graphite, against 85 K for guessing their median. Many of the published ones are only upper bounds, and one is disputed. On the old cases, which are no test of the changes, it grew the metal in 19 of the 24 that did (RPBE in 4, and rev-vdW-DF2 in 2 if every adsorbate crowds every other), and wrongly in 3 of the 11 that didn't. It was off by 78 K (16%; +58 K) in 18 lowest reported temperatures of growth, against 47 K for guessing, and by 267 K (50%; +255 K) in 8 of decomposition, or 126 K (24%; +37 K) with graphite, against 86 K. Temperatures outside 50 to 650 °C count as those ends, and without graphite 9 of the 15 precursors didn't decompose below 650 °C. Most of the processes that grew the metal burn the ligands of Ru, Rh or Ir, and none confirms the model's growth from a chloride, or of a silicide or an aluminide. The model also missed our pass mark on published processes for Co, Cu, Ni, Pt, W and four nitrides, with no silicide or aluminide among them. They were listed beforehand, but the model was then changed after runs on closely related cycles, and a few weren't calculated. In rev-vdW-DF2 it grew the metal in 13 of 15 that did (7 if every adsorbate crowds every other, and 4 in RPBE), though two of those were only a Cu precursor's own decomposition. The count stayed at 13 until more of nitrogen's steps were added, which made it 14, but that came after these results had been seen, so the gain is no test. It grew the metal in just 2 of 12 more that had been set aside as poorer tests. It grew a conducting nitride in 2 of 10 that did, and only from 450 °C. Of 28 that gave an oxide, another nitride or nothing, it wrongly grew the conductor in 11 (4 with that crowding), and nothing in 14. With O₂ or O₃ as the only co-reactant, all 12 processes of Co, Cu, Ni and W really gave oxides, but it gave the metal in 7. It was off by a mean 122 K (23% of the absolute temperature; +89 K with its sign) in 11 lowest reported temperatures of growth, most of all on the nitrides, against 79 K for guessing their median. In 11 temperatures of decomposition, many only bounds and none on Cu or Ni, it was off by 264 K (51%; +264 K), or 135 K (26%; +84 K) with graphite, against 66 K. Those figures count as 650 °C the 2 that didn't grow below that, and the 7 that didn't decompose (1 with graphite)."], "members": [{"member": "Ru(0001)", "note": "No temperature can be given in RPBE. The precursor's carbon has no sink in the model's main runs, so any that stays shuts the face, and limits the growth by assumption. A lack of deposition by the precursor alone, or a window's upper end, is therefore no sign that it's stable. In the other limit, if its carbon can also become graphite with no barrier, which may be too easy, the precursor alone first goes on depositing at 200 °C in rev-vdW-DF2. Only bare C atoms and chains become graphite, so any other fragments can jam the face, and delay that by over 100 K.", "rev-vdW-DF2": 473.0, "r²SCAN+rVV10": 498.0, "optB88-vdW": 473.0}, {"member": "Ru(10-11)", "note": "No temperature can be given in RPBE. With shared crowding, 448 K. The precursor's carbon has no sink in the model's main runs, so any that stays shuts the face, and limits the growth by assumption. A lack of deposition by the precursor alone, or a window's upper end, is therefore no sign that it's stable. In the other limit, if its carbon can also become graphite with no barrier, which may be too easy, the precursor alone first goes on depositing at 125 °C in rev-vdW-DF2. Only bare C atoms and chains become graphite, so any other fragments can jam the face, and delay that by over 100 K.", "rev-vdW-DF2": 398.0, "r²SCAN+rVV10": 423.0, "optB88-vdW": 423.0}, {"member": "Ru(10-15)", "note": "In the model all sites are alike, and each fragment and top has the best place that was found, so on this face every site can act as the step's edge, and the terraces have no paths of their own. As the precursor lands, a ligand already lets go of much of its hold on the metal, so its binding includes that, and its first barriers aren't those of the whole molecule. Whether a search finds such a form is partly chance, and can make similar precursors' binding differ by over 2 eV. The precursor's carbon has no sink in the model's main runs, so any that stays shuts the face, and limits the growth by assumption. A lack of deposition by the precursor alone, or a window's upper end, is therefore no sign that it's stable. In the other limit, if its carbon can also become graphite with no barrier, which may be too easy, the precursor alone first goes on depositing at 175 °C in rev-vdW-DF2. Only bare C atoms and chains become graphite, so any other fragments can jam the face, and delay that by over 100 K.", "rev-vdW-DF2": 448.0, "r²SCAN+rVV10": 498.0, "optB88-vdW": 473.0, "RPBE": 473.0}], "agreement": {"margin": 25.0, "all methods but RPBE": {"on_each_member's_sign": {"agree": 3, "disagree": 0}, "on_each_pair's_order": {"agree": 2, "disagree": 0, "too_close_to_tell": 1}}, "all methods": {"on_each_member's_sign": {"agree": 3, "disagree": 0}, "on_each_pair's_order": {"agree": 2, "disagree": 0, "too_close_to_tell": 1}}, "r²SCAN+rVV10 against rev-vdW-DF2": {"on_each_member's_sign": {"agree": 3, "disagree": 0}, "on_each_pair's_order": {"agree": 2, "disagree": 0, "too_close_to_tell": 1}, "mean_difference": 33.3, "mean_absolute_difference_as_percent_of_the_mean_size": 7.6, "mean_absolute_difference_in_changes_between_members_as_percent_of_their_mean_size": 33.3}, "optB88-vdW against rev-vdW-DF2": {"on_each_member's_sign": {"agree": 3, "disagree": 0}, "on_each_pair's_order": {"agree": 2, "disagree": 0, "too_close_to_tell": 1}, "mean_difference": 16.7, "mean_absolute_difference_as_percent_of_the_mean_size": 3.8, "mean_absolute_difference_in_changes_between_members_as_percent_of_their_mean_size": 33.3}}}, {"quantity": "the width of the film's window of self-limited growth up to 400 °C, in K (25 for each temperature in it)", "methods_and_checks": ["Our own mean-field simulations of thermal ALD on one face of the film, every 25 °C from 50 to 650 °C, with rate constants from plane-wave DFT: rev-vdW-DF2's structures and vibrations, and each functional's single points. Doses are 10 Pa of the precursor for 2 s and 100 Pa of each co-reactant for 10 s. optB88-vdW is close kin to rev-vdW-DF2, and RPBE has no dispersion, which can give a molecule a false barrier to landing. The model has only the film's own surface and buries free carbon only where a quantity says so, so it can miss the decomposition that ends a real window. It assumes that by-products never return, so that an uphill cycle can run, that a dose of Si or B limits itself, and that just one layer of a compound film can react in a cycle, and mixes freely. It also assumes that H and a co-reactant's own species don't crowd the precursor's, though in DFT's layers they do. Many windows rest on that, so a note gives rev-vdW-DF2's value with shared crowding where it differs. Each cycle has its own list of steps, whose choice can change a carbon-bearing precursor's growth hundreds of times, and decide whether there is any. A full layer can jam, since a step's products need their whole size in it, which can give a false lack of growth. Growth can be very sensitive to those sizes: making one residue 7% smaller cut one cycle's a hundredfold, and giving fragments that differ only in H their own sizes, in place of one, moved some onsets by over 200 K, in several functionals alike. Growth counts as the film's where it's near its composition, the precursor doesn't go on depositing with its residues, and no one foreign solid stays favoured, with over one atom a nm² of its foreign elements on the face, through all the doses (in unlimited growth, the precursor's) of the last cycle, or of most of the last ones where they swing. One usually is after some dose, so a real film may be impure. Growth doesn't count as self-limited where a longer dose of the precursor, or of a co-reactant with Al or Zn, was found to raise the deposit steeply, to several layers. All four functionals put every checked deposition from a halide, a carbonyl or RuO4 too far uphill, by about half of its enthalpy's mean size, so a lack of growth, or etching, may be false even where they agree. This model missed our pass mark against published processes (70% of each outcome right, and temperatures within 50 K, better than guessing their median and 75% in order). So did an earlier version, whose cases guided its changes. It ran at its own doses, on flat faces, and is fitted to no case, but wasn't built blind to any. Growth counted, self-limited or not, at any temperature that the paper tried, unless one foreign solid stayed favoured. The figures are rev-vdW-DF2's. Its new cases are too few for a pass. Of 6 processes that grew the metal, it grew it in 3, but all of those are just old cases with one more dose. In 6 that grew an oxide or a nitride, it grew no metal, but nothing else either. For 7 precursors, its temperatures of decomposition were a mean 219 K from the published ones (42% of the absolute temperature; +162 K with its sign), or 120 K (23%; +40 K) if their carbon can become graphite, against 85 K for guessing their median. Many of the published ones are only upper bounds, and one is disputed. On the old cases, which are no test of the changes, it grew the metal in 19 of the 24 that did (RPBE in 4, and rev-vdW-DF2 in 2 if every adsorbate crowds every other), and wrongly in 3 of the 11 that didn't. It was off by 78 K (16%; +58 K) in 18 lowest reported temperatures of growth, against 47 K for guessing, and by 267 K (50%; +255 K) in 8 of decomposition, or 126 K (24%; +37 K) with graphite, against 86 K. Temperatures outside 50 to 650 °C count as those ends, and without graphite 9 of the 15 precursors didn't decompose below 650 °C. Most of the processes that grew the metal burn the ligands of Ru, Rh or Ir, and none confirms the model's growth from a chloride, or of a silicide or an aluminide. The model also missed our pass mark on published processes for Co, Cu, Ni, Pt, W and four nitrides, with no silicide or aluminide among them. They were listed beforehand, but the model was then changed after runs on closely related cycles, and a few weren't calculated. In rev-vdW-DF2 it grew the metal in 13 of 15 that did (7 if every adsorbate crowds every other, and 4 in RPBE), though two of those were only a Cu precursor's own decomposition. The count stayed at 13 until more of nitrogen's steps were added, which made it 14, but that came after these results had been seen, so the gain is no test. It grew the metal in just 2 of 12 more that had been set aside as poorer tests. It grew a conducting nitride in 2 of 10 that did, and only from 450 °C. Of 28 that gave an oxide, another nitride or nothing, it wrongly grew the conductor in 11 (4 with that crowding), and nothing in 14. With O₂ or O₃ as the only co-reactant, all 12 processes of Co, Cu, Ni and W really gave oxides, but it gave the metal in 7. It was off by a mean 122 K (23% of the absolute temperature; +89 K with its sign) in 11 lowest reported temperatures of growth, most of all on the nitrides, against 79 K for guessing their median. In 11 temperatures of decomposition, many only bounds and none on Cu or Ni, it was off by 264 K (51%; +264 K), or 135 K (26%; +84 K) with graphite, against 66 K. Those figures count as 650 °C the 2 that didn't grow below that, and the 7 that didn't decompose (1 with graphite)."], "members": [{"member": "Ru(0001)", "note": "With shared crowding, 0 K. The precursor's own deposition leaves 0 K of rev-vdW-DF2's window if its carbon can also become graphite with no barrier. At 325 °C rev-vdW-DF2 favours solid C after Ru(dmpd)2, by 1.11 eV an atom; and RuO2 after O2, by 0.66 eV an atom. The model keeps such atoms on top, for another dose to remove, so a real film may be less pure, or that solid. The precursor's carbon has no sink in the model's main runs, so any that stays shuts the face, and limits the growth by assumption. A lack of deposition by the precursor alone, or a window's upper end, is therefore no sign that it's stable. In the other limit, if its carbon can also become graphite with no barrier, which may be too easy, the precursor alone first goes on depositing at 200 °C in rev-vdW-DF2. Only bare C atoms and chains become graphite, so any other fragments can jam the face, and delay that by over 100 K. RuO2 leaves as fast as its vapour pressure in the model allows at 500 °C in RPBE. That rate is an upper bound, and the pressure can be several powers of ten off, so any etching, onset or end of growth there is unsure. Up to 400 °C the film is etched as RuO4 in only some functionals (350 to 400 °C in RPBE), so that may be their error.", "rev-vdW-DF2": 200.0, "r²SCAN+rVV10": 175.0, "optB88-vdW": 200.0, "RPBE": 0.0}, {"member": "Ru(10-11)", "note": "With shared crowding, 175 K. The precursor's own deposition leaves 50 K of rev-vdW-DF2's window if its carbon can also become graphite with no barrier. At 250 °C rev-vdW-DF2 favours solid C after Ru(dmpd)2, by 0.66 eV an atom; and RuO2 after O2, by 0.72 eV an atom. The model keeps such atoms on top, for another dose to remove, so a real film may be less pure, or that solid. The precursor's carbon has no sink in the model's main runs, so any that stays shuts the face, and limits the growth by assumption. A lack of deposition by the precursor alone, or a window's upper end, is therefore no sign that it's stable. In the other limit, if its carbon can also become graphite with no barrier, which may be too easy, the precursor alone first goes on depositing at 125 °C in rev-vdW-DF2. Only bare C atoms and chains become graphite, so any other fragments can jam the face, and delay that by over 100 K. RuO3 leaves as fast as its vapour pressure in the model allows at 625 to 650 °C in r²SCAN+rVV10. That rate is an upper bound, and the pressure can be several powers of ten off, so any etching, onset or end of growth there is unsure. At 75 °C in rev-vdW-DF2; 100 °C in r²SCAN+rVV10; 100 °C in optB88-vdW the cycles don't settle, but swing, and their mean is given. Such swings need the model's uniform layer, and may not be real. Up to 400 °C the film is etched as RuO4 in only some functionals (325 to 400 °C in RPBE), so that may be their error. Near or below the simulated amounts of O*, DFT's layers rebuild the face or react, so their saturation is unsure, and a real face may go on reacting.", "rev-vdW-DF2": 350.0, "r²SCAN+rVV10": 325.0, "optB88-vdW": 350.0, "RPBE": 0.0}, {"member": "Ru(10-15)", "note": "With shared crowding, 200 K. The precursor's own deposition leaves 100 K of rev-vdW-DF2's window if its carbon can also become graphite with no barrier. At 250 °C rev-vdW-DF2 favours solid C after Ru(dmpd)2, by 0.74 eV an atom; and RuO2 after O2, by 0.72 eV an atom. The model keeps such atoms on top, for another dose to remove, so a real film may be less pure, or that solid. In the model all sites are alike, and each fragment and top has the best place that was found, so on this face every site can act as the step's edge, and the terraces have no paths of their own. As the precursor lands, a ligand already lets go of much of its hold on the metal, so its binding includes that, and its first barriers aren't those of the whole molecule. Whether a search finds such a form is partly chance, and can make similar precursors' binding differ by over 2 eV. The precursor's carbon has no sink in the model's main runs, so any that stays shuts the face, and limits the growth by assumption. A lack of deposition by the precursor alone, or a window's upper end, is therefore no sign that it's stable. In the other limit, if its carbon can also become graphite with no barrier, which may be too easy, the precursor alone first goes on depositing at 175 °C in rev-vdW-DF2. Only bare C atoms and chains become graphite, so any other fragments can jam the face, and delay that by over 100 K. RuO2 or RuO3 leaves as fast as its vapour pressure in the model allows at 550 to 650 °C in rev-vdW-DF2; 600 to 650 °C in r²SCAN+rVV10; 525 to 650 °C in optB88-vdW; 400 to 575 °C in RPBE. That rate is an upper bound, and the pressure can be several powers of ten off, so any etching, onset or end of growth there is unsure. Up to 400 °C the film is etched as RuO4 in only some functionals (250 to 400 °C in RPBE), so that may be their error.", "rev-vdW-DF2": 325.0, "r²SCAN+rVV10": 325.0, "optB88-vdW": 325.0, "RPBE": 125.0}], "agreement": {"margin": 25.0, "all methods but RPBE": {"on_each_member's_sign": {"agree": 3, "disagree": 0}, "on_each_pair's_order": {"agree": 2, "disagree": 0, "too_close_to_tell": 1}}, "all methods": {"on_each_member's_sign": {"agree": 1, "disagree": 0, "too_close_to_tell": 2}, "on_each_pair's_order": {"agree": 1, "disagree": 0, "too_close_to_tell": 2}}, "r²SCAN+rVV10 against rev-vdW-DF2": {"on_each_member's_sign": {"agree": 3, "disagree": 0}, "on_each_pair's_order": {"agree": 2, "disagree": 0, "too_close_to_tell": 1}, "mean_difference": -16.7, "mean_absolute_difference_as_percent_of_the_mean_size": 5.7, "mean_absolute_difference_in_changes_between_members_as_percent_of_their_mean_size": 16.7}, "optB88-vdW against rev-vdW-DF2": {"on_each_member's_sign": {"agree": 3, "disagree": 0}, "on_each_pair's_order": {"agree": 2, "disagree": 0, "too_close_to_tell": 1}, "mean_difference": 0.0, "mean_absolute_difference_as_percent_of_the_mean_size": 0.0, "mean_absolute_difference_in_changes_between_members_as_percent_of_their_mean_size": 0.0}, "RPBE against rev-vdW-DF2": {"on_each_member's_sign": {"agree": 1, "disagree": 0, "too_close_to_tell": 2}, "on_each_pair's_order": {"agree": 1, "disagree": 0, "too_close_to_tell": 2}, "mean_difference": -250.0, "mean_absolute_difference_as_percent_of_the_mean_size": 85.7, "mean_absolute_difference_in_changes_between_members_as_percent_of_their_mean_size": 100.0}}}]}